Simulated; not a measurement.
{"subject": "Diffusion of Mo's own atoms along the coincidence interface of Mo(110) with two sheets of graphene", "series": ["Solutes and the host's own atoms diffusing along the coincidence interface of Mo(110) with two sheets of graphene, in which the moving element changes", "Diffusion of the host's own atoms along interfaces of Mo (bcc), in which the liner or cap changes"], "method": "Plane-wave PAW r²SCAN+rVV10, at a cutoff of 450 eV, with no spin–orbit coupling, zero-point energy, tunnelling or entropy. The periodic cell has 184 sites and one defect, 10.4 Å from its images. Its size is fixed, as are the atoms at its second interface, 13.3 Å away through the Mo and 5.9 Å on the other side. The sheets were kept from sliding as a whole. The perfect crystal's cell has 128 sites, and meshes that are about as dense. A learned potential proposed the defect's forms and the hops between them, some of several atoms at once, from 4.5 Å into the Mo, where heights are negative, to 1.0 Å beyond the interface. An optimiser of ours then relaxed on r²SCAN+rVV10's forces the forms that might be lowest, and the forms and saddles of the lowest routes, aiming at 0.03 eV/Å, on 4 k-points and with a Gaussian smearing of 0.25 eV. Those runs had no spin. For some lesser hop it found only a path that stays under the route's top, and no saddle. Hops in which atoms pass from site to site in a ring round the cell were left out. Each relaxed hop was traced from end to end, in steps that move no atom by more than about 1 Å, so a short one may have no points but its ends and its top. No frequencies were calculated. Each energy is a single point on 28 k-points, with a search for lower electronic states, extrapolated from a smearing of 0.15 eV. There the program solves a few k-points and interpolates to the rest, and the search's trials take a coarser mesh. The other methods are such single points on r²SCAN+rVV10's deciding structures, on 28 k-points, scaled to their own volume of Mo: rev-vdW-DF2 (390 eV, lengths × 1.0015) and RPBE+D4 (390 eV, lengths × 0.9959). Lengths, charges and moments are r²SCAN+rVV10's. A route is a chain of hops that carries the defect on without end, at least partly along the named direction, and its migration barrier is its highest point over that defect's lowest form. An activation energy adds the cost of forming that defect, with the host's atoms taken from or given to the perfect crystal.", "known_errors": "In random cases without a gap, a second search, twice as hard and on another potential, changed the easiest direction's value by 0.03 eV on average (2% of the mean value), and by over 0.1 eV in 4 of 32, and the other direction's by 0.02 eV on average (1% of the mean value), and by over 0.1 eV in 3 of 32. In tests, mostly of metals' grain boundaries, a new search in a cell of about twice the area changed the easiest direction's value by 0.15 eV on average (8% of the mean value), and by over 0.1 eV in 7 of 12, and the other direction's by 0.13 eV on average (6% of the mean value), and by over 0.1 eV in 3 of 11. One ordered boundary or interface at 0 K isn't a real one, which is more disordered and has many routes.", "lab_check": "This sort missed its lab check, of activation energies along wires' interfaces. Differences between liners or caps were off by 0.39 eV, or 128% of their measured size. Real liners and caps are often amorphous, and ours are crystals.", "clean_interface": {"method": "r²SCAN+rVV10", "surface_cells_of_wire_and_partner": [16, 22], "angle_between_their_shortest_lattice_vectors_deg": 6.2, "wire_strain_percent": 0, "partner_principal_strains_percent": [-0.1, -2.6], "wire_thickness_A": 13.3, "partner_thickness_A": 5.9, "wire_atoms_in_a_full_layer": 16, "wire_atoms_added_at_the_interface": 0, "wires_outer_layers": [{"atoms": 16, "spacing_from_the_partners_first_layer_A": 2.43}], "pairs_across_the_interface": {"Mo-C": {"shortest_A": 2.25, "within_2.76_A": {"pairs_per_nm2": 33.1, "mean_A": 2.51}}}, "work_of_separation_J_m2": 0.99, "work_of_parting_one_layer_within_the_wire_J_m2": 6.68, "found_by": "learned potentials' searches over translations and the number of the wire's atoms, with the lowest forms relaxed in r²SCAN+rVV10. The orientation and termination were chosen, and the interface was kept sharp."}, "doubts": ["Some of these results are doubtful; see the notes after them."], "in_the_perfect_crystal": [{"defect": "the Mo vacancy", "searched": {"PET-MAD": {"starts": 5, "forms": 1, "paths": 2}, "r²SCAN+rVV10": {"forms": 1, "paths": 1}}, "forms": [{"form": "A", "emptiest_Mo_site_before_it_was_emptied": {"neighbours_A": {"Mo": [2.72, 2.72, 2.72, 2.72, 2.72, 2.72, 2.72, 2.72, 3.14, 3.14, 3.14, 3.14, 3.14, 3.14]}, "next_atom_beyond_those_A": 4.45, "Voronoi_volume_A3": 15.5}, "nearest_atom_to_that_site_now_A": 2.7, "over_the_lowest_form_eV": {"r²SCAN+rVV10": 0.0}}], "formation_energy_eV": {"r²SCAN+rVV10": 3.21, "rev-vdW-DF2": 2.86, "RPBE+D4": 3.4}, "main_hops": [{"hop": 1, "between_forms": ["A", "A"], "atoms_that_move_A": [["Mo", 2.69]], "Mo_at_the_top": {"neighbours_A": {"Mo": [2.65, 2.66, 2.66, 2.66, 2.66, 2.66]}, "next_atom_beyond_those_A": 3.36, "Voronoi_volume_A3": 19.2, "Bader_charge_e": 0.13}, "top_over_its_two_ends_eV": {"r²SCAN+rVV10": [1.36, 1.36]}, "top_over_the_lowest_form_eV": {"r²SCAN+rVV10": 1.36}}], "lowest_route_in_any_direction": {"hops_in_a_repeat": 1, "repeat_A": 2.72, "highest_hop": 1, "migration_barrier_eV": {"r²SCAN+rVV10": 1.36, "rev-vdW-DF2": 1.19, "RPBE+D4": 1.16}}}, {"defect": "the Mo interstitial", "searched": {"PET-MAD": {"starts": 39, "forms": 3, "paths": 276}, "r²SCAN+rVV10": {"forms": 3, "paths": 7, "further_tops_looked_at": 23}}, "forms": [{"form": "A", "Mo_atom_farthest_off_a_site": {"neighbours_A": {"Mo": [2.21, 2.27, 2.48, 2.62, 2.62, 2.76, 2.77]}, "next_atom_beyond_those_A": 3.03, "Voronoi_volume_A3": 13.8, "from_the_nearest_Mo_site_A": 1.11, "Bader_charge_e": -0.23}, "host_atoms_well_off_their_sites": 2, "over_the_lowest_form_eV": {"r²SCAN+rVV10": 0.0}}, {"form": "B", "Mo_atom_farthest_off_a_site": {"neighbours_A": {"Mo": [2.21, 2.27, 2.49, 2.62, 2.63, 2.76, 2.77]}, "next_atom_beyond_those_A": 3.02, "Voronoi_volume_A3": 13.8, "from_the_nearest_Mo_site_A": 1.11, "Bader_charge_e": -0.23}, "host_atoms_well_off_their_sites": 2, "over_the_lowest_form_eV": {"r²SCAN+rVV10": 0.0}}, {"form": "C", "Mo_atom_farthest_off_a_site": {"neighbours_A": {"Mo": [2.21, 2.27, 2.48, 2.62, 2.63, 2.76, 2.77]}, "next_atom_beyond_those_A": 3.02, "Voronoi_volume_A3": 13.8, "from_the_nearest_Mo_site_A": 1.11, "Bader_charge_e": -0.23}, "host_atoms_well_off_their_sites": 2, "over_the_lowest_form_eV": {"r²SCAN+rVV10": 0.0}}], "formation_energy_eV": {"r²SCAN+rVV10": 8.1, "rev-vdW-DF2": 7.53, "RPBE+D4": 7.99}, "main_hops": [{"hop": 1, "between_forms": ["B", "C"], "atoms_that_move_A": [["Mo", 0.93]], "Mo_at_the_top": {"neighbours_A": {"Mo": [2.25, 2.25, 2.54, 2.54, 2.69, 2.69, 2.84, 2.84]}, "next_atom_beyond_those_A": 3.26, "Voronoi_volume_A3": 13.8, "Bader_charge_e": -0.26}, "top_over_its_two_ends_eV": {"r²SCAN+rVV10": [0.07, 0.07]}, "top_over_the_lowest_form_eV": {"r²SCAN+rVV10": 0.07}}], "lowest_route_in_any_direction": {"hops_in_a_repeat": 2, "repeat_A": 5.44, "highest_hop": 1, "migration_barrier_eV": {"r²SCAN+rVV10": 0.07, "rev-vdW-DF2": 0.05, "RPBE+D4": 0.05}}}], "at_the_interface": [{"defect": "the Mo vacancy", "searched": {"PET-MAD": {"starts": 64, "forms": 33, "paths": 96}, "r²SCAN+rVV10": {"forms": 12, "paths": 8, "further_tops_looked_at": 24}}, "forms": [{"form": "A", "emptiest_Mo_site_before_it_was_emptied": {"height_A": -1.25, "neighbours_A": {"Mo": [2.63, 2.63, 2.7, 2.7, 2.71, 2.75]}, "next_atom_beyond_those_A": 3.08, "Voronoi_volume_A3": 16.6}, "nearest_atom_to_that_site_now_A": 2.4, "host_atoms_well_off_their_sites": 6, "over_the_lowest_form_eV": {"r²SCAN+rVV10": 0.0}}, {"form": "B", "emptiest_Mo_site_before_it_was_emptied": {"height_A": -1.23, "neighbours_A": {"Mo": [2.63, 2.65, 2.71, 2.71, 2.71, 2.75, 3.08, 3.11, 3.14, 3.14], "C": [2.97, 3.02, 3.09, 3.24]}, "next_atom_beyond_those_A": 3.3, "Voronoi_volume_A3": 16.4}, "nearest_atom_to_that_site_now_A": 2.29, "host_atoms_well_off_their_sites": 3, "over_the_lowest_form_eV": {"r²SCAN+rVV10": 0.15}}, {"form": "C", "emptiest_Mo_site_before_it_was_emptied": {"height_A": -1.17, "neighbours_A": {"C": [2.56, 2.74, 2.83, 3.06, 3.13], "Mo": [2.66, 2.72, 2.72, 2.73, 2.74, 2.75, 3.12, 3.12, 3.15, 3.18]}, "next_atom_beyond_those_A": 3.3, "Voronoi_volume_A3": 15.6}, "nearest_atom_to_that_site_now_A": 2.17, "over_the_lowest_form_eV": {"r²SCAN+rVV10": 0.36}}, {"form": "D", "emptiest_Mo_site_before_it_was_emptied": {"height_A": -1.18, "neighbours_A": {"C": [2.51, 2.57, 2.91, 3.07], "Mo": [2.7, 2.7, 2.7, 2.71, 2.72, 2.75, 3.09, 3.13, 3.15, 3.18]}, "next_atom_beyond_those_A": 3.19, "Voronoi_volume_A3": 15.4}, "nearest_atom_to_that_site_now_A": 2.17, "over_the_lowest_form_eV": {"r²SCAN+rVV10": 0.36}}, {"form": "E", "emptiest_Mo_site_before_it_was_emptied": {"height_A": -1.23, "neighbours_A": {"C": [2.33, 2.57, 2.6], "Mo": [2.66, 2.7, 2.72, 2.72, 2.73, 2.75]}, "next_atom_beyond_those_A": 3.05, "Voronoi_volume_A3": 14.7}, "nearest_atom_to_that_site_now_A": 2.17, "over_the_lowest_form_eV": {"r²SCAN+rVV10": 0.44}}, {"form": "F", "emptiest_Mo_site_before_it_was_emptied": {"height_A": -1.21, "neighbours_A": {"C": [2.42, 2.53, 2.8, 3.06], "Mo": [2.68, 2.68, 2.71, 2.73, 2.73, 2.75, 3.08]}, "next_atom_beyond_those_A": 3.11, "Voronoi_volume_A3": 15.0}, "nearest_atom_to_that_site_now_A": 2.26, "over_the_lowest_form_eV": {"r²SCAN+rVV10": 0.45}}, {"form": "G", "emptiest_Mo_site_before_it_was_emptied": {"height_A": -1.25, "neighbours_A": {"C": [2.3, 2.54, 2.56, 3.01], "Mo": [2.65, 2.69, 2.7, 2.72, 2.73, 2.75]}, "next_atom_beyond_those_A": 3.08, "Voronoi_volume_A3": 14.5}, "nearest_atom_to_that_site_now_A": 2.18, "over_the_lowest_form_eV": {"r²SCAN+rVV10": 0.5}}, {"form": "H", "emptiest_Mo_site_before_it_was_emptied": {"height_A": -1.24, "neighbours_A": {"C": [2.3, 2.5, 2.69, 2.8], "Mo": [2.66, 2.69, 2.7, 2.71, 2.74, 2.75]}, "next_atom_beyond_those_A": 3.09, "Voronoi_volume_A3": 14.5}, "nearest_atom_to_that_site_now_A": 2.18, "over_the_lowest_form_eV": {"r²SCAN+rVV10": 0.56}}, {"form": "I", "emptiest_Mo_site_before_it_was_emptied": {"height_A": -1.26, "neighbours_A": {"C": [2.26, 2.46, 2.61, 2.85], "Mo": [2.65, 2.69, 2.69, 2.7, 2.71, 2.74]}, "next_atom_beyond_those_A": 3.06, "Voronoi_volume_A3": 14.3}, "nearest_atom_to_that_site_now_A": 2.11, "over_the_lowest_form_eV": {"r²SCAN+rVV10": 0.57}}], "formation_energy_eV": {"r²SCAN+rVV10": 0.71, "rev-vdW-DF2": 0.71, "RPBE+D4": 1.43}, "main_hops": [{"hop": 1, "between_forms": ["D", "A"], "atoms_that_move_A": [["Mo", 2.89]], "Mo_at_the_top": {"height_A": -1.27, "neighbours_A": {"C": [2.4, 2.66, 2.67, 2.97], "Mo": [2.49, 2.61, 2.75, 2.79]}, "next_atom_beyond_those_A": 3.07, "Voronoi_volume_A3": 17.7, "Bader_charge_e": 0.27}, "top_over_its_two_ends_eV": {"r²SCAN+rVV10": [1.23, 1.59]}, "top_over_the_lowest_form_eV": {"r²SCAN+rVV10": 1.59}}, {"hop": 2, "between_forms": ["B", "F"], "atoms_that_move_A": [["Mo", 2.76]], "Mo_at_the_top": {"height_A": -1.16, "neighbours_A": {"C": [2.4, 2.51, 2.6], "Mo": [2.59, 2.6, 2.71, 2.76]}, "next_atom_beyond_those_A": 3.04, "Voronoi_volume_A3": 18.1, "Bader_charge_e": 0.3}, "top_over_its_two_ends_eV": {"r²SCAN+rVV10": [1.48, 1.18]}, "top_over_the_lowest_form_eV": {"r²SCAN+rVV10": 1.63}}, {"hop": 3, "between_forms": ["F", "E"], "atoms_that_move_A": [["Mo", 2.64]], "Mo_at_the_top": {"height_A": -1.31, "neighbours_A": {"C": [2.32, 2.38, 2.82, 2.84, 2.92], "Mo": [2.57, 2.57, 2.63, 2.69]}, "next_atom_beyond_those_A": 3.05, "Voronoi_volume_A3": 17.1, "Bader_charge_e": 0.33}, "top_over_its_two_ends_eV": {"r²SCAN+rVV10": [1.28, 1.29]}, "top_over_the_lowest_form_eV": {"r²SCAN+rVV10": 1.73}}], "lowest_route_along_[-111]": {"hops_in_a_repeat": 5, "repeat_A": {"[-111]": 9.98, "[1-12]": 5.13}, "highest_hop": 3, "migration_barrier_eV": {"r²SCAN+rVV10": 1.73, "rev-vdW-DF2": 1.57}}, "lowest_route_along_[1-12]": {"hops_in_a_repeat": 5, "repeat_A": {"[-111]": 9.98, "[1-12]": 5.13}, "highest_hop": 3, "migration_barrier_eV": {"r²SCAN+rVV10": 1.73, "rev-vdW-DF2": 1.57}}}, {"defect": "the Mo interstitial", "searched": {"PET-MAD": {"starts": 284, "forms": 44, "paths": 365}, "r²SCAN+rVV10": {"forms": 14, "paths": 5, "further_tops_looked_at": 22}}, "forms": [{"form": "A", "Mo_atom_farthest_off_a_site": {"height_A": 0.15, "neighbours_A": {"C": [2.2, 2.21, 2.33, 2.38, 2.52, 2.56], "Mo": [2.33, 2.41, 2.66, 2.74]}, "next_atom_beyond_those_A": 2.79, "Voronoi_volume_A3": 12.8, "from_the_nearest_Mo_site_A": 1.91, "Bader_charge_e": 0.36}, "host_atoms_well_off_their_sites": 1, "over_the_lowest_form_eV": {"r²SCAN+rVV10": 0.0}}, {"form": "B", "Mo_atom_farthest_off_a_site": {"height_A": -1.49, "neighbours_A": {"Mo": [2.35, 2.36, 2.5, 2.52, 2.69, 2.69]}, "next_atom_beyond_those_A": 3.16, "Voronoi_volume_A3": 15.3, "from_the_nearest_Mo_site_A": 1.36, "Bader_charge_e": -0.02}, "host_atoms_well_off_their_sites": 3, "over_the_lowest_form_eV": {"r²SCAN+rVV10": 0.04}}, {"form": "C", "Mo_atom_farthest_off_a_site": {"height_A": 0.19, "neighbours_A": {"C": [2.23, 2.25, 2.25, 2.27, 2.28, 2.29], "Mo": [2.28, 2.47]}, "next_atom_beyond_those_A": 2.76, "Voronoi_volume_A3": 12.7, "from_the_nearest_Mo_site_A": 1.77, "Bader_charge_e": 0.47}, "host_atoms_well_off_their_sites": 1, "over_the_lowest_form_eV": {"r²SCAN+rVV10": 0.14}}, {"form": "D", "Mo_atom_farthest_off_a_site": {"height_A": -0.24, "neighbours_A": {"C": [2.23, 2.3, 2.41, 2.48], "Mo": [2.37, 2.39]}, "next_atom_beyond_those_A": 2.81, "Voronoi_volume_A3": 13.8, "from_the_nearest_Mo_site_A": 1.28, "Bader_charge_e": 0.32}, "host_atoms_well_off_their_sites": 3, "over_the_lowest_form_eV": {"r²SCAN+rVV10": 0.23}}, {"form": "E", "Mo_atom_farthest_off_a_site": {"height_A": 0.12, "neighbours_A": {"C": [2.16, 2.24, 2.29, 2.49, 2.63, 2.65, 2.72], "Mo": [2.38, 2.38, 2.53]}, "next_atom_beyond_those_A": 2.83, "Voronoi_volume_A3": 12.8, "from_the_nearest_Mo_site_A": 1.97, "Bader_charge_e": 0.36}, "host_atoms_well_off_their_sites": 1, "over_the_lowest_form_eV": {"r²SCAN+rVV10": 0.25}}, {"form": "F", "Mo_atom_farthest_off_a_site": {"height_A": 0.12, "neighbours_A": {"C": [2.16, 2.24, 2.29, 2.5, 2.64, 2.65, 2.73], "Mo": [2.37, 2.39, 2.52]}, "next_atom_beyond_those_A": 2.83, "Voronoi_volume_A3": 12.8, "from_the_nearest_Mo_site_A": 1.96, "Bader_charge_e": 0.36}, "host_atoms_well_off_their_sites": 1, "over_the_lowest_form_eV": {"r²SCAN+rVV10": 0.27}}, {"form": "G", "Mo_atom_farthest_off_a_site": {"height_A": 0.13, "neighbours_A": {"C": [2.23, 2.25, 2.25, 2.26, 2.29, 2.34], "Mo": [2.24, 2.55, 2.7]}, "next_atom_beyond_those_A": 2.95, "Voronoi_volume_A3": 12.6, "from_the_nearest_Mo_site_A": 1.65, "Bader_charge_e": 0.44}, "host_atoms_well_off_their_sites": 1, "over_the_lowest_form_eV": {"r²SCAN+rVV10": 0.31}}, {"form": "H", "Mo_atom_farthest_off_a_site": {"height_A": 0.16, "neighbours_A": {"C": [2.16, 2.23, 2.28, 2.35, 2.51, 2.52], "Mo": [2.23, 2.52]}, "next_atom_beyond_those_A": 2.78, "Voronoi_volume_A3": 13.1, "from_the_nearest_Mo_site_A": 1.61, "Bader_charge_e": 0.43}, "host_atoms_well_off_their_sites": 1, "over_the_lowest_form_eV": {"r²SCAN+rVV10": 0.39}}, {"form": "I", "Mo_atom_farthest_off_a_site": {"height_A": -1.44, "neighbours_A": {"Mo": [2.39, 2.41, 2.55, 2.56, 2.68, 2.75]}, "next_atom_beyond_those_A": 3.17, "Voronoi_volume_A3": 15.9, "from_the_nearest_Mo_site_A": 1.4, "Bader_charge_e": 0.05}, "host_atoms_well_off_their_sites": 3, "over_the_lowest_form_eV": {"r²SCAN+rVV10": 0.45}}, {"form": "J", "Mo_atom_farthest_off_a_site": {"height_A": 0.04, "neighbours_A": {"C": [2.18, 2.22, 2.33, 2.42, 2.62, 2.67, 2.72], "Mo": [2.35, 2.39, 2.55, 2.73]}, "next_atom_beyond_those_A": 2.93, "Voronoi_volume_A3": 12.6, "from_the_nearest_Mo_site_A": 2.0, "Bader_charge_e": 0.33}, "host_atoms_well_off_their_sites": 1, "over_the_lowest_form_eV": {"r²SCAN+rVV10": 0.49}}], "formation_energy_eV": {"r²SCAN+rVV10": 3.23, "rev-vdW-DF2": 2.98, "RPBE+D4": 3.09}, "main_hops": [{"hop": 1, "between_forms": ["B", "E"], "atoms_that_move_A": [["Mo", 1.38], ["Mo", 1.29], ["Mo", 1.16]], "Mo_at_the_top": {"height_A": -0.18, "neighbours_A": {"C": [2.2, 2.36, 2.37, 2.62], "Mo": [2.34, 2.52, 2.56, 2.64]}, "next_atom_beyond_those_A": 2.85, "Voronoi_volume_A3": 13.6, "Bader_charge_e": 0.27}, "top_over_its_two_ends_eV": {"r²SCAN+rVV10": [0.64, 0.43]}, "top_over_the_lowest_form_eV": {"r²SCAN+rVV10": 0.68}}, {"hop": 2, "between_forms": ["I", "E"], "atoms_that_move_A": [["Mo", 1.3], ["Mo", 1.28], ["Mo", 0.9]], "Mo_at_the_top": {"height_A": -0.69, "neighbours_A": {"C": [2.33, 2.37, 2.44, 2.74, 2.76], "Mo": [2.36, 2.54, 2.77]}, "next_atom_beyond_those_A": 2.96, "Voronoi_volume_A3": 14.6, "Bader_charge_e": 0.29}, "top_over_its_two_ends_eV": {"r²SCAN+rVV10": [0.25, 0.46]}, "top_over_the_lowest_form_eV": {"r²SCAN+rVV10": 0.71}}, {"hop": 3, "between_forms": ["J", "I"], "atoms_that_move_A": [["Mo", 1.27], ["Mo", 1.25], ["Mo", 0.82]], "Mo_at_the_top": {"height_A": -1.68, "neighbours_A": {"Mo": [2.31, 2.37, 2.49, 2.66, 2.73, 2.73, 2.76, 2.91]}, "next_atom_beyond_those_A": 3.19, "Voronoi_volume_A3": 14.7, "Bader_charge_e": -0.14}, "top_over_its_two_ends_eV": {"r²SCAN+rVV10": [0.29, 0.33]}, "top_over_the_lowest_form_eV": {"r²SCAN+rVV10": 0.78}}, {"hop": 4, "between_forms": ["B", "J"], "atoms_that_move_A": [["Mo", 1.26], ["Mo", 1.2], ["Mo", 1.1]], "Mo_at_the_top": {"height_A": -0.14, "neighbours_A": {"C": [2.19, 2.24, 2.5, 2.55, 2.67], "Mo": [2.33, 2.51, 2.59, 2.6]}, "next_atom_beyond_those_A": 2.78, "Voronoi_volume_A3": 13.4, "Bader_charge_e": 0.31}, "top_over_its_two_ends_eV": {"r²SCAN+rVV10": [0.75, 0.3]}, "top_over_the_lowest_form_eV": {"r²SCAN+rVV10": 0.79}}], "lowest_route_along_[-111]": {"hops_in_a_repeat": 4, "repeat_A": {"[-111]": 1.82, "[1-12]": 10.27}, "highest_hop": 4, "migration_barrier_eV": {"r²SCAN+rVV10": 0.79, "rev-vdW-DF2": 0.76, "RPBE+D4": 1.05}}, "lowest_route_along_[1-12]": {"hops_in_a_repeat": 4, "repeat_A": {"[-111]": 1.82, "[1-12]": 10.27}, "highest_hop": 4, "migration_barrier_eV": {"r²SCAN+rVV10": 0.79, "rev-vdW-DF2": 0.76, "RPBE+D4": 1.05}}}], "result": {"in the perfect crystal": {"carried_in_r²SCAN+rVV10_by": "the Mo vacancy", "activation_energy_eV": {"r²SCAN+rVV10": 4.57, "rev-vdW-DF2": 4.05, "RPBE+D4": 4.55}}, "along [-111]": {"carried_in_r²SCAN+rVV10_by": "the Mo vacancy", "activation_energy_eV": {"r²SCAN+rVV10": 2.44, "rev-vdW-DF2": 2.28}}, "along [1-12]": {"carried_in_r²SCAN+rVV10_by": "the Mo vacancy", "activation_energy_eV": {"r²SCAN+rVV10": 2.44, "rev-vdW-DF2": 2.28}}, "easiest_direction_less_the_perfect_crystal_eV": {"r²SCAN+rVV10": -2.12, "rev-vdW-DF2": -1.77}, "agreement": "The methods agree on the sign. In r²SCAN+rVV10 and rev-vdW-DF2 the activation energy is lower along the interface. They span 0.35 eV, or 17% of the largest.", "log10_rates": {"about": "The common logarithm of (kT/h) exp(−E/kT), per second, with that activation energy as E. The prefactor is assumed, and entropies and correlation are left out, so it may be off by a few powers of ten.", "at_100_C": {"easiest direction": {"r²SCAN+rVV10": -20.1, "rev-vdW-DF2": -17.9, "spread": 2.2}, "perfect crystal": {"r²SCAN+rVV10": -48.8, "rev-vdW-DF2": -41.8, "RPBE+D4": -48.6, "spread": 7.0}}, "at_400_C": {"easiest direction": {"r²SCAN+rVV10": -5.1, "rev-vdW-DF2": -3.9, "spread": 1.2}, "perfect crystal": {"r²SCAN+rVV10": -21.1, "rev-vdW-DF2": -17.2, "RPBE+D4": -20.9, "spread": 3.9}}}}, "structures": {"of": "the Mo vacancy, at the interface, relaxed in r²SCAN+rVV10", "cell_A": [[1.8149, 10.2666, 0.0], [-9.9819, 5.1333, 0.0], [1.5356, -0.8638, 19.158]], "interface_at_z_A": 9.58, "symbols": "C C C C C C C C C C C C C C C C C C C C C C C C C C C C C C C C C C C C C C C C C C C C Mo Mo Mo Mo Mo Mo Mo Mo Mo Mo Mo Mo Mo Mo Mo Mo C C C C C C C C C C C C C C C C C C C C C C C C C C C C C C C C C C C C C C C C C C C C Mo Mo Mo Mo Mo Mo Mo Mo Mo Mo Mo Mo Mo Mo Mo Mo Mo Mo Mo Mo Mo Mo Mo Mo Mo Mo Mo Mo Mo Mo Mo Mo Mo Mo Mo Mo Mo Mo Mo Mo Mo Mo Mo Mo Mo Mo Mo Mo Mo Mo Mo Mo Mo Mo Mo Mo Mo Mo Mo Mo Mo Mo Mo Mo Mo Mo Mo Mo Mo Mo Mo Mo Mo Mo Mo Mo Mo Mo Mo", "lowest_form_A": [[-6.44, 11.73, 13.68], [-5.47, 10.73, 13.52], [-4.09, 11.02, 13.56], [-3.12, 10.02, 13.72], [-1.77, 10.31, 14.09], [-0.78, 9.33, 14.22], [0.62, 9.62, 14.3], [1.61, 8.63, 14.22], [-5.86, 9.4, 13.68], [-4.89, 8.4, 13.66], [-3.52, 8.69, 13.7], [-2.56, 7.7, 13.98], [-1.18, 7.99, 14.18], [-0.19, 7.0, 14.26], [1.21, 7.29, 14.19], [2.19, 6.3, 14.02], [-7.6, 7.77, 14.23], [-6.64, 6.76, 14.11], [-5.28, 7.09, 13.94], [-4.32, 6.07, 14.05], [-2.96, 6.37, 14.09], [-1.99, 5.36, 14.28], [-0.59, 5.66, 14.36], [0.4, 4.66, 14.29], [1.79, 4.97, 14.17], [-7.2, 9.11, 14.05], [-7.05, 5.42, 14.1], [-6.09, 4.4, 14.0], [-4.73, 4.73, 14.13], [-3.77, 3.72, 14.28], [-2.39, 4.03, 14.28], [-1.4, 3.03, 14.4], [0.0, 3.32, 14.39], [1.0, 2.32, 14.28], [-4.66, 13.35, 13.74], [-3.7, 12.34, 13.77], [-4.17, 2.38, 14.13], [-1.37, 11.65, 14.26], [-1.8, 1.7, 14.33], [-0.8, 0.7, 14.41], [0.6, 0.99, 14.32], [-8.41, 5.11, 14.13], [-6.99, 14.05, 14.03], [-6.04, 13.06, 13.74], [-5.23, 4.49, 16.46], [-6.16, 7.08, 16.45], [-1.6, 1.9, 16.57], [-2.49, 4.47, 16.54], [-3.43, 7.04, 16.46], [-4.33, 9.64, 16.54], [-5.24, 12.2, 16.53], [-7.96, 4.52, 16.47], [1.08, 1.96, 16.54], [0.21, 4.52, 16.55], [-0.71, 7.07, 16.53], [-1.64, 9.65, 16.5], [-2.53, 12.22, 16.48], [-7.04, 9.61, 16.46], [2.04, 7.05, 16.48], [1.11, 9.61, 16.55], [-7.08, 12.66, 10.73], [-7.48, 11.34, 10.78], [-4.71, 11.96, 10.52], [-5.1, 10.63, 10.47], [-2.34, 11.28, 10.53], [-2.73, 9.92, 10.52], [0.01, 10.53, 10.38], [-0.39, 9.24, 10.78], [-6.5, 10.34, 10.54], [-6.87, 9.01, 10.62], [-4.11, 9.63, 10.59], [-4.49, 8.3, 10.58], [-1.76, 8.93, 10.8], [-2.15, 7.6, 11.01], [0.57, 8.25, 11.05], [0.18, 6.92, 11.17], [-8.26, 8.72, 10.59], [1.33, 2.23, 10.57], [-5.89, 8.01, 10.51], [-6.28, 6.67, 10.58], [-3.51, 7.3, 10.83], [-3.92, 5.97, 10.82], [-1.19, 6.59, 11.2], [-1.58, 5.26, 11.12], [1.14, 5.91, 10.99], [0.75, 4.57, 10.85], [-7.68, 6.37, 10.58], [-8.08, 5.03, 10.56], [-5.29, 5.68, 10.58], [-5.71, 4.34, 10.59], [-2.94, 4.96, 10.89], [-3.34, 3.66, 10.62], [-0.62, 4.26, 10.85], [-1.02, 2.98, 10.41], [-7.1, 4.04, 10.57], [-5.7, 12.96, 10.49], [-4.73, 3.35, 10.58], [-3.32, 12.27, 10.52], [-2.38, 2.65, 10.41], [-0.98, 11.57, 10.28], [-0.03, 1.94, 10.29], [-0.44, 0.6, 10.38], [2.33, 9.85, 10.6], [1.93, 8.54, 10.83], [-6.17, 3.22, 18.65], [-7.06, 5.78, 18.64], [-0.73, 10.91, 18.69], [-3.45, 3.22, 18.68], [-4.34, 5.8, 18.64], [-5.23, 8.36, 18.64], [-6.15, 10.94, 18.66], [2.92, 8.36, 18.68], [0.2, 0.65, 18.71], [-0.71, 3.22, 18.73], [-1.62, 5.79, 18.7], [-2.52, 8.34, 18.67], [-3.44, 10.91, 18.67], [2.04, 3.23, 18.67], [1.13, 5.8, 18.67], [0.2, 8.35, 18.68], [-6.79, 13.08, 1.74], [-9.51, 5.38, 1.74], [-3.16, 10.5, 1.75], [-4.08, 13.08, 1.74], [-6.8, 5.38, 1.74], [-7.7, 7.94, 1.74], [-8.6, 10.52, 1.74], [0.47, 7.95, 1.75], [-0.44, 10.51, 1.76], [-3.16, 2.81, 1.76], [-4.08, 5.38, 1.75], [-4.98, 7.95, 1.74], [-5.89, 10.51, 1.73], [-0.43, 2.8, 1.75], [-1.34, 5.37, 1.75], [-2.25, 7.93, 1.75], [-7.71, 11.8, 3.96], [1.37, 9.24, 3.97], [-4.07, 9.23, 3.96], [-4.99, 11.8, 3.96], [-7.72, 4.11, 3.97], [-8.62, 6.67, 3.97], [0.45, 4.09, 3.98], [-0.44, 6.67, 3.99], [-1.34, 9.24, 3.98], [-2.26, 11.8, 3.97], [-4.98, 4.1, 3.97], [-5.9, 6.66, 3.96], [-6.81, 9.23, 3.96], [-1.35, 1.53, 4.0], [-2.26, 4.1, 3.98], [-3.17, 6.66, 3.96], [1.37, 5.4, 6.21], [0.44, 7.96, 6.2], [-5.0, 7.95, 6.17], [-5.9, 10.53, 6.16], [-6.84, 13.1, 6.19], [0.41, 0.26, 6.24], [-0.46, 2.84, 6.24], [-1.35, 5.39, 6.19], [-2.29, 7.94, 6.21], [-3.17, 10.52, 6.17], [-4.08, 13.1, 6.16], [-6.82, 5.39, 6.17], [-7.73, 7.96, 6.19], [-0.45, 10.5, 6.23], [-3.13, 2.82, 6.24], [-4.06, 5.39, 6.19], [0.46, 4.21, 8.38], [-0.46, 6.68, 8.29], [-5.9, 6.66, 8.31], [-6.81, 9.26, 8.36], [-7.73, 11.86, 8.36], [1.32, 9.29, 8.51], [-2.28, 4.07, 8.49], [-3.17, 6.63, 8.35], [-4.12, 9.24, 8.36], [-5.0, 11.85, 8.29], [-7.71, 4.15, 8.32], [-8.61, 6.74, 8.36], [-1.41, 9.16, 8.37], [-2.31, 11.75, 8.32], [-4.99, 4.08, 8.32]], "top_of_the_easiest_route_A": [[-6.44, 11.73, 13.68], [-5.47, 10.73, 13.52], [-4.09, 11.02, 13.56], [-3.12, 10.02, 13.72], [-1.77, 10.31, 14.09], [-0.78, 9.33, 14.22], [0.62, 9.62, 14.3], [1.61, 8.63, 14.22], [-5.86, 9.4, 13.68], [-4.89, 8.4, 13.66], [-3.52, 8.69, 13.7], [-2.56, 7.7, 13.98], [-1.18, 7.99, 14.18], [-0.19, 7.0, 14.26], [1.21, 7.29, 14.19], [2.19, 6.3, 14.02], [-7.6, 7.77, 14.23], [-6.64, 6.76, 14.11], [-5.28, 7.09, 13.94], [-4.32, 6.07, 14.05], [-2.96, 6.37, 14.09], [-1.99, 5.36, 14.28], [-0.59, 5.66, 14.36], [0.4, 4.66, 14.29], [1.79, 4.97, 14.17], [-7.2, 9.11, 14.05], [-7.05, 5.42, 14.1], [-6.09, 4.4, 14.0], [-4.73, 4.73, 14.13], [-3.77, 3.72, 14.28], [-2.39, 4.03, 14.28], [-1.4, 3.03, 14.4], [0.0, 3.32, 14.39], [1.0, 2.32, 14.28], [-4.66, 13.35, 13.74], [-3.7, 12.34, 13.77], [-4.17, 2.38, 14.13], [-1.37, 11.65, 14.26], [-1.8, 1.7, 14.33], [-0.8, 0.7, 14.41], [0.6, 0.99, 14.32], [-8.41, 5.11, 14.13], [-6.99, 14.05, 14.03], [-6.04, 13.06, 13.74], [-5.23, 4.49, 16.46], [-6.16, 7.08, 16.45], [-1.6, 1.9, 16.57], [-2.49, 4.47, 16.54], [-3.43, 7.04, 16.46], [-4.33, 9.64, 16.54], [-5.24, 12.2, 16.53], [-7.96, 4.52, 16.47], [1.08, 1.96, 16.54], [0.21, 4.52, 16.55], [-0.71, 7.07, 16.53], [-1.64, 9.65, 16.5], [-2.53, 12.22, 16.48], [-7.04, 9.61, 16.46], [2.04, 7.05, 16.48], [1.11, 9.61, 16.55], [-7.07, 12.68, 10.46], [-7.47, 11.34, 10.59], [-4.7, 11.96, 10.52], [-5.09, 10.63, 10.46], [-2.31, 11.27, 10.74], [-2.72, 9.94, 10.6], [0.01, 10.57, 11.18], [-0.38, 9.25, 10.93], [-6.49, 10.33, 10.49], [-6.88, 9.01, 10.59], [-4.1, 9.63, 10.58], [-4.5, 8.3, 10.55], [-1.74, 8.93, 10.75], [-2.15, 7.6, 10.72], [0.58, 8.25, 10.82], [0.17, 6.91, 10.75], [-8.26, 8.69, 10.66], [1.31, 2.22, 10.81], [-5.89, 8.0, 10.51], [-6.29, 6.67, 10.59], [-3.52, 7.29, 10.67], [-3.93, 5.97, 10.6], [-1.18, 6.58, 10.78], [-1.59, 5.25, 10.82], [1.14, 5.9, 10.62], [0.74, 4.56, 10.72], [-7.68, 6.37, 10.66], [-8.09, 5.05, 10.56], [-5.31, 5.66, 10.53], [-5.71, 4.33, 10.55], [-2.96, 4.95, 10.75], [-3.35, 3.62, 10.79], [-0.62, 4.23, 10.89], [-1.01, 2.92, 11.18], [-7.1, 4.04, 10.42], [-5.68, 12.96, 10.39], [-4.73, 3.32, 10.62], [-3.31, 12.26, 10.59], [-2.39, 2.63, 11.12], [-0.97, 11.57, 11.11], [-0.04, 1.92, 11.16], [-0.44, 0.6, 11.15], [2.34, 9.88, 10.77], [1.95, 8.55, 10.7], [-6.16, 3.22, 18.65], [-7.05, 5.78, 18.65], [-0.72, 10.9, 18.69], [-3.45, 3.21, 18.69], [-4.34, 5.79, 18.64], [-5.23, 8.35, 18.65], [-6.15, 10.93, 18.66], [2.92, 8.36, 18.68], [0.21, 0.65, 18.72], [-0.7, 3.22, 18.73], [-1.61, 5.78, 18.71], [-2.52, 8.34, 18.67], [-3.44, 10.9, 18.66], [2.04, 3.23, 18.68], [1.13, 5.79, 18.68], [0.2, 8.34, 18.69], [-6.78, 13.06, 1.74], [-9.5, 5.36, 1.75], [-3.15, 10.49, 1.75], [-4.06, 13.06, 1.75], [-6.79, 5.37, 1.74], [-7.69, 7.93, 1.74], [-8.6, 10.5, 1.75], [0.48, 7.93, 1.76], [-0.43, 10.5, 1.76], [-3.15, 2.8, 1.76], [-4.06, 5.37, 1.76], [-4.97, 7.93, 1.74], [-5.88, 10.5, 1.73], [-0.43, 2.79, 1.76], [-1.33, 5.36, 1.77], [-2.23, 7.92, 1.75], [-7.69, 11.8, 3.99], [1.38, 9.22, 3.99], [-4.05, 9.21, 3.96], [-4.97, 11.78, 3.95], [-7.7, 4.08, 3.97], [-8.62, 6.66, 3.98], [0.47, 4.09, 3.99], [-0.43, 6.64, 4.0], [-1.34, 9.2, 3.98], [-2.22, 11.78, 3.97], [-4.97, 4.09, 3.97], [-5.88, 6.65, 3.97], [-6.79, 9.21, 3.96], [-1.34, 1.52, 4.0], [-2.24, 4.08, 4.01], [-3.15, 6.63, 3.99], [1.37, 5.35, 6.18], [0.49, 7.93, 6.23], [-4.96, 7.94, 6.15], [-5.89, 10.49, 6.14], [-6.76, 13.11, 6.25], [0.48, 0.21, 6.24], [-0.46, 2.78, 6.26], [-1.36, 5.35, 6.27], [-2.24, 7.93, 6.2], [-3.13, 10.5, 6.18], [-4.04, 13.03, 6.1], [-6.81, 5.4, 6.16], [-7.72, 7.93, 6.2], [-0.42, 10.5, 6.23], [-3.17, 2.83, 6.26], [-4.09, 5.33, 6.29], [0.51, 4.08, 8.38], [-0.43, 6.66, 8.39], [-5.86, 6.74, 8.34], [-6.76, 9.2, 8.32], [-7.7, 11.74, 8.34], [1.31, 9.2, 8.44], [-1.33, 1.49, 8.35], [-2.14, 4.06, 8.64], [-3.14, 6.72, 8.4], [-4.08, 9.27, 8.32], [-4.97, 11.79, 8.29], [-6.08, 4.12, 8.27], [-8.58, 6.58, 8.43], [-1.35, 9.22, 8.36], [-2.24, 11.81, 8.37]]}, "notes_on_the_results": {"doubts": ["For the Mo vacancy, at the interface: in RPBE+D4, the program warns that its dispersion energy in the cell without the defect may not compare with other structures'.", "For the Mo vacancy, at the interface: in RPBE+D4, the program warns that its dispersion energy at its lowest form may not compare with other structures'.", "For the Mo vacancy, at the interface: in RPBE+D4, the point that the search took for its top along [-111] lies under its lowest form or another point of that route, so no barrier is given, nor any value that this route might decide.", "For the Mo vacancy, at the interface: in RPBE+D4, the program warns that its dispersion energy at its highest point along [-111] may not compare with other structures'.", "For the Mo vacancy, at the interface: in RPBE+D4, the point that the search took for its top along [1-12] lies under its lowest form or another point of that route, so no barrier is given, nor any value that this route might decide.", "For the Mo vacancy, at the interface: in RPBE+D4, the program warns that its dispersion energy at its highest point along [1-12] may not compare with other structures'.", "For the Mo interstitial, at the interface: in RPBE+D4, the program warns that its dispersion energy in the cell without the defect may not compare with other structures'.", "For the Mo interstitial, at the interface: in RPBE+D4, the program warns that its dispersion energy at its lowest form may not compare with other structures'.", "For the Mo interstitial, at the interface: in RPBE+D4, the program warns that its dispersion energy at its highest point along [-111] may not compare with other structures'.", "For the Mo interstitial, at the interface: in RPBE+D4, the program warns that its dispersion energy at its highest point along [1-12] may not compare with other structures'.", "For the Mo vacancy, in the perfect crystal: in RPBE+D4, the program warns that its dispersion energy at its highest point in any direction may not compare with other structures'."]}, "run_times": ["r²SCAN+rVV10 stresses of the perfect crystal, for its lattice, in the DFT code (1 atoms): 11 s on 16 vCPUs (AMD EPYC).", "search for forms and paths on the learned potential PET-MAD, 2 runs (183 to 185 atoms): 1,586 to 4,750 s each on 16 vCPUs (AMD EPYC).", "r²SCAN+rVV10 relaxations of forms, paths and saddles in the DFT code, 77 runs (127 to 185 atoms): 150 to 10,317 s each on 8 vCPUs (AMD EPYC, AMD EPYC 9755, Intel Xeon, Intel Xeon 6975P-C).", "search for forms and paths on the learned potential PET-MAD, 36 runs (127 to 185 atoms): 3 to 2,744 s each on 8 vCPUs (AMD EPYC, Intel Xeon).", "r²SCAN+rVV10 single point, with a search for lower electronic states, in the DFT code, 17 runs (129 to 184 atoms): 32 to 44 s each on one H100.", "rev-vdW-DF2 stresses of the perfect crystal, for its lattice, in the DFT code (1 atoms): 12 s on 16 vCPUs (AMD EPYC).", "rev-vdW-DF2 single point, with a search for lower electronic states, in the DFT code, 10 runs (129 to 185 atoms): 14 to 29 s each on one H100.", "RPBE+D4 stresses of the perfect crystal, for its lattice, in the DFT code (1 atoms): 9 s on 16 vCPUs (AMD EPYC).", "RPBE+D4 single point, with a search for lower electronic states, in the DFT code, 10 runs (129 to 185 atoms): 20 to 29 s each on one H100.", "r²SCAN+rVV10 single point, with a search for lower electronic states, in the DFT code, 14 runs (185 atoms): 829 to 1,400 s each on 16 vCPUs (AMD EPYC, AMD EPYC 9755, Intel Xeon, Intel Xeon 6975P-C).", "r²SCAN+rVV10 single point, with a search for lower electronic states, in the DFT code, 3 runs (127 to 128 atoms): 28 to 31 s each on one H200.", "rev-vdW-DF2 single point, with a search for lower electronic states, in the DFT code, 3 runs (127 to 128 atoms): 13 to 14 s each on one H200.", "RPBE+D4 single point, with a search for lower electronic states, in the DFT code, 3 runs (127 to 128 atoms): 22 to 29 s each on one H200."]}